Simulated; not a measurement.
{"formula": "Tc2O3F2", "space_group": "P-1", "property": "altermagnetism and spin splitting", "method": {"name": "r²SCAN", "program": "dft", "known_error": "Its classing of a given order agreed with a second analysis for all 137 antiferromagnets in our tests, so it is as sure as the calculated order and structure."}, "notes": ["The remaining notes are on the crystal's structure and ground state.", "A non-collinear magnetic order, of which none was calculated, may be lower.", "r²SCAN can choose the wrong magnetic order, or give one to a crystal that really has none."], "caution": "The crystal's structure or ground state is in some doubt; see the notes after the results.", "structure": {"cell": {"a": 4.903, "b": 5.47, "c": 6.702, "alpha": 103.04, "beta": 110.28, "gamma": 91.47}, "sites": [["Tc", "2i", 0.0804, 0.1764, 0.1799], ["Tc", "2i", 0.3925, 0.2896, 0.7944], ["O", "2i", 0.1672, -0.0172, 0.7225], ["O", "2i", 0.2359, 0.8565, 0.1102], ["O", "2i", 0.3721, 0.3633, 0.0866], ["F", "2i", 0.028, 0.4763, 0.7052], ["F", "2i", 0.3994, 0.2519, 0.4837]], "relaxed_in": "r²SCAN", "starting_structure": "a guess, made by putting other elements into another crystal's structure, and relaxing or resizing it with learned potentials"}, "values": {"is_altermagnet": false, "largest_spin_moment_within_a_sphere_μB": 1.3}, "ground_state": {"method": "r²SCAN", "program": "dft", "energy_above_hull_meV_per_atom": 19, "magnetic_order": "antiferromagnetic"}, "notes_on_the_results": {"notes": ["In the calculated order, spins are opposed in all of the Tc1–Tc1 pairs at 2.58 Å and in all of the Tc2–Tc2 pairs at 3.00 Å. An element's sites are numbered as they come in the structure. The real crystal's pattern can be another.", "It isn't an altermagnet, since a translation takes one spin's atoms to the other's, which makes the two spins' bands the same at every k-point. None of the orders that were searched is one.", "The remaining notes are on the crystal's structure and ground state.", "Without a U, the gap in r²SCAN of a compound with moments on an open d shell can be several times too narrow."]}}